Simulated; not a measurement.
{"formula": "La4Rh4Ge3", "space_group": "C2/c", "property": "plasma frequency and Fermi velocity", "method": {"name": "r²SCAN", "program": "The DFT code and BoltzTraP2 26.3.1", "known_error": "In our tests on 28 metals, its plasma frequencies missed the measured ones by 13% in the median and were mostly too high, most of all in the magnets Fe and FeSn, at 1.7 and 2.6 times the measured."}, "notes": ["BoltzTraP2 interpolated the bands from 1009 irreducible k-points. The sums over the Fermi surface are at 300 K, without spin–orbit coupling. The plasma frequency is Drude's, unscreened. All electrons are taken to have one mean free path λ, which isn't calculated. Correlations that make electrons heavier are left out."], "structure": {"cell": {"a": 21.06, "b": 5.89, "c": 8.18, "beta": 111.67}, "sites": [["La", "8f", 0.066, 0.1515, 0.1706], ["La", "8f", 0.1706, 0.3906, 0.9025], ["Rh", "8f", 0.061, 0.3652, 0.5178], ["Rh", "8f", 0.2187, 0.145, 0.3251], ["Ge", "4e", 0, 0.6391, 0.25], ["Ge", "8f", 0.1738, 0.119, 0.5693]], "relaxed_in": "r²SCAN", "starting_structure": "a guess, made by putting other elements into another crystal's structure, and relaxing or resizing it with learned potentials"}, "values": {"plasma_frequency_eV": 1.8, "rms_fermi_velocity_1e5_m_per_s": 2.56, "resistivity_times_mean_free_path_1e-16_ohm_m2": 41.2, "lowest_plasma_frequency_eV": 1.64, "highest_plasma_frequency_eV": 1.95, "resistivity_times_mean_free_path_along_best_axis_1e-16_ohm_m2": 36.0, "resistivity_times_mean_free_path_along_worst_axis_1e-16_ohm_m2": 46.4}, "ground_state": {"method": "r²SCAN", "program": "dft", "energy_above_hull_meV_per_atom": 0, "magnetic_order": "none"}, "notes_on_the_results": {"notes": ["The plasma frequency is 1.95 eV at 20° from the normal to the ab plane, 1.79 at 3° from [10−1] and 1.64 along b, with a root mean square of 1.80. On their own k-mesh, these sums have 0.40 states per eV and atom at the Fermi level.", "The resistivity times λ is 36.0 × 10⁻¹⁶ Ω m² at 25° from the normal to the ab plane, 42.5 at 7° from [10−1] and 46.4 along b, with a harmonic mean of 41.2."]}, "run_times": {"this_property": ["r²SCAN single point with band energies, 8 runs (22 atoms, 120 k-points): from 25 s (bands at 58 k-points) to 1.7 min (bands at 505 k-points) on 16 vCPUs, summing to 8.5 min.", "BoltzTraP2, band interpolation and Boltzmann transport, 4 runs (22 atoms): from 3 s (8 bands, 58 irreducible k-points) to 7 s (9 bands, 1,009 irreducible k-points) on 4 vCPUs (AMD EPYC), summing to 16 s.", "Together these used 2.3 vCPU-hours."]}}